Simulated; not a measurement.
{"material": "I-4 Ni₃P(100) on Pm-3m RbCaF₃(100)", "family": "metals on semiconductors and insulators", "design": {"substrate": "RbCaF3", "film": "Ni3P", "fit": 1}, "method": "One abrupt interface between two stoichiometric slabs in vacuum, at 0 K, with the film strained to the substrate. Indices are on the axes of each space group's standard setting. Each crystal was relaxed beforehand in r²SCAN+rVV10 in VASP. The learned potential PET-MAD ranked its faces and endings, and with D3 chose the arrangement, and but for magnetic metals and some other magnets set the film's thinning and inner displacements and each slab's far face, which DFT holds as they are. r²SCAN+rVV10 in our DFT code (PAW, 480 eV, dipole correction) relaxed up to 6 Å on each side of the interface, and the same atoms of each slab alone, for up to three pairs of endings. The values are those of the pair with the highest work of separation less the cost of its two cuts, which is the potential's less what the bare slabs gain in DFT. Band edges are those of the unstrained bulk crystals in HSE06, plus any spin–orbit shift from r²SCAN in VASP, lined up by the atoms' potentials in each slab's middle, and followed to the interface along any field there.", "check_against_measurements": {"summary": "The barriers were compared with published measurements on 249 pairs, whatever face was measured and with a pair's two barriers related by its measured gap, and were 0.45 eV off for electrons and 0.53 for holes (root mean square), with the largest misses on wide gaps. Their differences between two substrates under one metal beat predicting none, though for electrons only narrowly without the gaps of over 5 eV, but those between two metals on one substrate didn't: they were 0.44 eV off against 0.38, though 70% of those measured at 0.2 eV or more had the right sign. The works were compared with those of 62 pairs, mostly from liquid drops on ceramics or glass and then raised by 28% (the median by which the solid metals' calculated surface energies exceed their liquids' measured surface tensions), and were 0.76 J/m² too high on average, most of all on nitrides, SiC and diamond, and their differences were worse than predicting none (1.04 against 0.54 J/m²). The dipole is unchecked. Where two metals' barriers were calculated to differ by 0.65 eV or more, the measured difference was typically a third of that, so a ranking of metals is the calculation's, and may not hold in real contacts. The 25 electron barriers that were calculated at 0.6 eV or less, with 1.5 eV or more for holes, were 0.5 eV too low on average. About a fifth of the library was added after this comparison: most of its magnets, ordered alloys and semimetals, every crystal of over 24 atoms, and those with Pr, Nd or a noble gas. Eleven electron barriers with those metals, seven of them Cr's, were then 0.77 eV off, or 0.43 without Cr on BN, which was 2.2 eV too low. Three more were stopped unfinished.", "properties": {"electron barrier": {"bar": "missed, with an error in a change of substrate of 0.63 eV, against a bar of 0.40 and 1.31 for predicting no change", "least_change_taken_as_resolved": "0.65 eV"}, "hole barrier": {"bar": "missed, with an error in a change of substrate of 0.80 eV, against a bar of 0.40 and 1.71 for predicting no change", "least_change_taken_as_resolved": "0.8 eV"}}, "failed": {"a barrier's change between two metals on one substrate": "an error of 0.44 eV, against a bar of 0.40 and 0.38 for predicting no change", "work of separation": "an error in a change of 1.04 J/m², against a bar of 0.45 and 0.54 for predicting no change"}}, "known_limit": "Against measurements of liquid metals on crystals with a gap, this method's works of separation did worse than predicting no change. They are those of ideal, clean faces, and can be many times the measured ones, above all on diamond, SiC and nitrides.", "warnings": ["Nothing tests how far the two crystals would react in time, or whether this interface could be grown. Other faces, endings or oxygen contents can give very different values."], "substrate": {"formula": "RbCaF3", "space_group": "Pm-3m", "lattice_lengths_A": [4.438, 4.438, 4.438], "face": "(100)", "cells_in_the_ending": 1, "outer_planes_before_relaxing": "CaF₂, RbF at 2.2 Å", "on_the_relaxed_bare_face": "each element's outermost atom lies at a depth of 0.0 Å for F, 0.0 Å for Ca and 2.1 Å for Rb", "hse06_gap_eV": 8.72, "r2scan_rvv10_gap_without_spin_orbit_coupling_eV": 7.38, "spin_orbit_coupling_included": true, "bare_ionisation_energy_eV": 8.13, "bare_electron_affinity_eV": -0.58}, "film": {"formula": "Ni3P", "space_group": "I-4", "lattice_lengths_A": [8.844, 8.844, 4.317], "face": "(100)", "cells_in_the_ending": 1, "outer_planes_before_relaxing": "NiP, Ni at 0.4 Å, Ni₂ at 0.8 Å, Ni at 1.2 Å", "on_the_relaxed_bare_face": "each element's outermost atom lies at a depth of 0.0 Å for P and 0.0 Å for Ni", "note": "The lattice lengths are the unstrained crystal's, and the bare levels the strained film's.", "bare_work_function_eV": 4.82}, "fit": "1 cell of Ni₃P(100) on 2 of RbCaF₃(100), with [001] along [010], in 39.4 Å² and 98 atoms; the film is strained by +2.8% and +0.4% in the plane and −1.7% along its normal", "values": {"electron_barrier_eV": 3.37, "hole_barrier_eV": 5.35, "work_of_separation_J_per_m2": 0.78, "shortest_distance_across_A": 1.98, "interface_dipole_eV": 2.04}, "standard_errors": {"work_of_separation_J_per_m2": 0.03, "electron_barrier_eV": 0.04, "hole_barrier_eV": 0.04, "interface_dipole_eV": 0.07, "shortest_distance_across_A": 0.01}, "definitions": {"electron_barrier_eV": "The substrate's conduction edge less the Fermi level.", "hole_barrier_eV": "The Fermi level less the substrate's valence edge.", "work_of_separation_J_per_m2": "The energy to part the interface into two relaxed slabs, with the film still strained.", "shortest_distance_across_A": "The shortest distance between an atom of the substrate and one of the film.", "interface_dipole_eV": "How far joining raises the film's levels against the substrate's, from where a common vacuum level puts them.", "standard_errors": "Rough allowances for tied endings, a field in a slab, charge in r²SCAN's bands or a semimetal's gap on the k-mesh. They aren't statistical, and leave out the method's own error."}, "search": ["the learned potential PET-MAD, with D3's dispersion, relaxed 48 placings of 6 pairs of endings, and has a work of separation of 0.94 J/m² for this one", "RbCaF₃ ends, before relaxing and in one cell of its face, in CaF₂, RbF at 2.2 Å", "Ni₃P ends, before relaxing and in one cell of its face, in NiP, Ni at 0.4 Å, Ni₂ at 0.8 Å, Ni at 1.2 Å"], "other_endings": ["in the same DFT with Ni₃P ending in Ni, NiP at 0.4 Å, Ni at 0.7 Å, NiP at 1.3 Å (the cut goes through a plane of Ni₂, and leaves it partly filled, with Ni), which ranks 0.01 J/m² behind: electron barrier 3.45 eV, hole barrier 5.27 eV, dipole +1.90 eV and work of separation 0.84 J/m², with a bare work function of 4.77 eV for Ni₃P and Ni–F nearest across (its joined cell's furthest atom, of F, moved 0.59 Å)", "in the same DFT with RbCaF₃ ending in RbF, CaF₂ at 2.2 Å, which ranks 0.10 J/m² behind: electron barrier 2.53 eV, hole barrier 6.18 eV, dipole +2.50 eV and work of separation 0.68 J/m², with a bare ionisation energy of 8.51 eV for RbCaF₃ and Ni–F nearest across (its joined cell's furthest atom, of Rb, moved 0.46 Å)", "another pair of endings ties with the first, in this ranking or in the potential's alone, so its values could have come first"], "bonding": "shortest distance across 1.98 Å (Ni–F, the film's atom first); contacts within 1.17 times their covalent radii and 0.7 Å of both atoms' shortest: Ni–F 2.5 per nm² at 1.98 Å, Ni–Ca 5.1 per nm² at 3.24–3.43 Å", "structure": {"cell_A": [[4.438, 0.0, 0.0], [0.0, 8.875, 0.0], [0.0, 0.0, 48.0]], "symbols": "Rb F Ca F F Rb F Ca F F Rb F Ca F F Rb F Ca F F Rb F Ca F F Rb F Ca F F Rb F Ca F F Rb F Ca F F Rb F Ca F F Rb F Ca F F Ni P Ni Ni Ni Ni P Ni Ni P Ni Ni Ni Ni P Ni Ni P Ni Ni Ni Ni P Ni Ni P Ni Ni Ni Ni P Ni Ni P Ni Ni Ni Ni P Ni Ni P Ni Ni Ni Ni P Ni", "substrate_atoms": 50, "positions_from_the_learned_potential_A": [[4.44, 8.87, 7.16], [2.22, 2.22, 6.94], [2.21, 2.22, 9.14], [4.43, 2.21, 9.18], [2.21, 8.88, 9.18], [4.43, 8.87, 11.41], [2.22, 2.22, 11.38], [2.22, 2.22, 13.59], [0.0, 2.22, 13.59], [2.22, 0.0, 13.59], [0.0, 0.0, 15.81], [2.22, 2.22, 15.81], [2.22, 2.22, 18.03], [0.0, 2.22, 18.03], [2.22, 0.0, 18.03], [0.0, 0.0, 20.25], [2.22, 2.22, 20.25], [2.22, 2.22, 22.47], [0.0, 2.22, 22.47], [2.22, 0.0, 22.47], [0.01, 0.01, 24.55], [2.22, 2.1, 24.73], [2.23, 2.16, 26.94], [0.01, 2.16, 26.69], [1.99, 8.85, 27.41], [4.44, 4.44, 7.16], [2.22, 6.66, 6.94], [2.21, 6.65, 9.14], [4.43, 6.65, 9.18], [2.21, 4.44, 9.18], [4.43, 4.43, 11.41], [2.22, 6.66, 11.38], [2.22, 6.66, 13.59], [0.0, 6.66, 13.59], [2.22, 4.44, 13.59], [0.0, 4.44, 15.81], [2.22, 6.66, 15.81], [2.22, 6.66, 18.03], [0.0, 6.66, 18.03], [2.22, 4.44, 18.03], [0.0, 4.44, 20.25], [2.22, 6.66, 20.25], [2.22, 6.66, 22.47], [0.0, 6.66, 22.47], [2.22, 4.44, 22.47], [4.43, 4.42, 24.66], [2.18, 6.78, 24.68], [2.16, 6.69, 26.84], [4.38, 6.77, 26.48], [2.36, 4.42, 26.8], [0.23, 6.52, 41.03], [2.47, 5.92, 41.06], [3.85, 2.56, 40.62], [1.44, 4.06, 40.43], [2.64, 8.01, 40.35], [1.44, 1.39, 40.02], [0.42, 8.31, 39.84], [3.67, 4.83, 39.54], [1.51, 6.31, 38.98], [2.6, 2.89, 39.0], [3.63, 0.83, 38.7], [0.42, 3.04, 38.32], [3.69, 7.1, 38.17], [1.45, 8.73, 37.9], [0.25, 5.23, 37.58], [2.42, 4.51, 37.42], [2.42, 2.09, 36.91], [0.24, 1.41, 36.77], [1.51, 6.78, 36.48], [3.61, 8.46, 36.22], [0.44, 3.61, 35.98], [3.65, 5.8, 35.72], [2.63, 3.74, 35.31], [1.45, 0.38, 35.27], [3.67, 1.82, 34.74], [0.41, 7.34, 34.7], [1.43, 5.28, 34.29], [2.66, 7.47, 34.04], [1.39, 2.61, 33.8], [3.73, 4.32, 33.53], [2.46, 0.78, 33.26], [0.2, 0.1, 33.11], [0.2, 6.57, 32.56], [2.47, 5.86, 32.44], [3.67, 2.35, 32.16], [1.42, 3.99, 31.87], [2.66, 8.06, 31.68], [1.41, 1.39, 31.36], [0.46, 8.21, 30.99], [3.66, 4.72, 31.02], [1.52, 6.24, 30.46], [2.63, 2.79, 30.22], [3.68, 0.86, 30.06], [0.44, 3.04, 29.66], [3.71, 6.99, 29.65], [1.67, 8.58, 29.33], [0.27, 5.13, 29.1], [2.5, 4.5, 28.87]], "relaxed_positions_A": [[4.44, 8.87, 7.16], [2.22, 2.22, 6.94], [2.21, 2.22, 9.14], [4.43, 2.21, 9.18], [2.21, 8.88, 9.18], [4.43, 8.87, 11.41], [2.22, 2.22, 11.38], [2.22, 2.22, 13.59], [0.0, 2.22, 13.59], [2.22, 0.0, 13.59], [0.0, 0.0, 15.81], [2.22, 2.22, 15.81], [2.22, 2.22, 18.03], [0.0, 2.22, 18.03], [2.22, 0.0, 18.03], [0.0, 0.0, 20.25], [2.22, 2.22, 20.25], [2.22, 2.22, 22.47], [0.0, 2.22, 22.47], [2.22, 0.0, 22.47], [0.01, 0.02, 24.56], [2.22, 2.09, 24.71], [2.22, 2.17, 26.91], [-0.0, 2.16, 26.61], [1.97, 8.86, 27.38], [4.44, 4.44, 7.16], [2.22, 6.66, 6.94], [2.21, 6.65, 9.14], [4.43, 6.65, 9.18], [2.21, 4.44, 9.18], [4.43, 4.43, 11.41], [2.22, 6.66, 11.38], [2.22, 6.66, 13.59], [0.0, 6.66, 13.59], [2.22, 4.44, 13.59], [0.0, 4.44, 15.81], [2.22, 6.66, 15.81], [2.22, 6.66, 18.03], [0.0, 6.66, 18.03], [2.22, 4.44, 18.03], [0.0, 4.44, 20.25], [2.22, 6.66, 20.25], [2.22, 6.66, 22.47], [0.0, 6.66, 22.47], [2.22, 4.44, 22.47], [4.44, 4.42, 24.69], [2.19, 6.8, 24.66], [2.18, 6.69, 26.82], [4.4, 6.76, 26.43], [2.33, 4.43, 26.78], [0.24, 6.51, 41.06], [2.47, 5.91, 41.09], [3.86, 2.56, 40.65], [1.45, 4.06, 40.46], [2.65, 8.0, 40.38], [1.45, 1.38, 40.05], [0.43, 8.3, 39.87], [3.68, 4.83, 39.58], [1.52, 6.3, 39.01], [2.61, 2.88, 39.04], [3.64, 0.83, 38.73], [0.43, 3.03, 38.36], [3.7, 7.1, 38.2], [1.46, 8.72, 37.93], [0.26, 5.22, 37.61], [2.42, 4.5, 37.45], [2.43, 2.09, 36.94], [0.24, 1.41, 36.81], [1.52, 6.77, 36.51], [3.62, 8.46, 36.25], [0.45, 3.6, 36.01], [3.65, 5.79, 35.75], [2.64, 3.74, 35.34], [1.46, 0.37, 35.3], [3.68, 1.82, 34.77], [0.42, 7.33, 34.73], [1.44, 5.27, 34.32], [2.67, 7.47, 34.07], [1.4, 2.61, 33.83], [3.73, 4.3, 33.56], [2.47, 0.78, 33.28], [0.22, 0.1, 33.15], [0.21, 6.56, 32.59], [2.48, 5.85, 32.47], [3.68, 2.33, 32.17], [1.44, 3.99, 31.88], [2.67, 8.06, 31.7], [1.42, 1.38, 31.38], [0.46, 8.2, 31.01], [3.68, 4.72, 31.06], [1.52, 6.24, 30.47], [2.63, 2.79, 30.23], [3.67, 0.82, 30.06], [0.43, 3.05, 29.7], [3.7, 7.0, 29.66], [1.66, 8.59, 29.33], [0.25, 5.14, 29.09], [2.5, 4.51, 28.92]], "largest_force_eV_per_A": 0.075}, "run_times": ["structure search with the learned potential PET-MAD and D3 (98 atoms): 258 s on 16 vCPUs (AMD EPYC).", "r²SCAN+rVV10 potentials and edges of a bulk crystal in our DFT code (5 atoms): 3 s on 16 vCPUs (AMD EPYC).", "HSE06 band edges of a bulk crystal in our DFT code (5 atoms): 7 s on 16 vCPUs (Intel Xeon).", "r²SCAN+rVV10 relaxation of a slab in our DFT code, 7 runs (48 to 98 atoms): 50 to 208 s each on 16 vCPUs (AMD EPYC, Intel Xeon).", "r²SCAN+rVV10 single point of a slab in our DFT code, 7 runs (48 to 98 atoms): 51 to 301 s each on 16 vCPUs (AMD EPYC, Intel Xeon)."]}